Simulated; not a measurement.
{"formula": "Sc4Ir3Ag", "space_group": "P4/mmm", "property": "Bader charges", "method": {"name": "r²SCAN, with Bader's analysis of the density", "program": "our DFT code", "known_error": "In our tests on over 100 crystals, our DFT code's and VASP's mean charges of an element differed by 0.01 e in the median, and by about 0.3 e at most, in perchlorates, where our DFT code's match a calculation with all the electrons."}, "notes": ["Sites are numbered by element in the order of the structure's list, and are given only where an element's atoms differ by 0.05 e or more.", "A Bader charge is not an oxidation state: in a salt it's usually smaller, and in an alloy it also counts how the atoms share the space.", "Our own script averages the atoms' charges, and gives any maximum of the density on a bond between two like atoms of a non-metal or metalloid to those atoms.", "Electrons between the atoms, as in an electride, count as an atom's unless the density has a maximum there.", "The values leave out spin–orbit coupling."], "structure": {"cell": {"a": 3.176, "c": 13.823}, "sites": [["Sc", "2g", 0, 0, 0.1185], ["Sc", "2g", 0, 0, 0.3565], ["Ir", "1c", 0.5, 0.5, 0], ["Ir", "2h", 0.5, 0.5, 0.241], ["Ag", "1d", 0.5, 0.5, 0.5]], "relaxed_in": "r²SCAN", "starting_structure": "a guess, made by putting other elements into another crystal's structure, and relaxing or resizing it with learned potentials"}, "values": {"mean_charges_e": {"Sc": 1.61, "Ir": -1.78, "Ag": -1.12}, "charges_of_unlike_sites_e": {"Ir1": -1.71, "Ir2": -1.81}, "mean_basin_volumes_Å3": {"Sc": 10.1, "Ir": 24.6, "Ag": 25.2}}, "ground_state": {"method": "r²SCAN", "program": "our DFT code", "energy_above_hull_meV_per_atom": 0, "magnetic_order": "none"}, "run_times": {"this_property": ["Our DFT code, r²SCAN single point with Bader charges (8 atoms, 676 k-points): 19 s on 4 vCPUs (AMD EPYC)."]}}